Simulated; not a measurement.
{"formula": "Rb4Be3O5", "space_group": "C2/c", "property": "Bader charges", "method": {"name": "r²SCAN, with Bader's analysis of the density", "program": "our DFT code", "known_error": "In our tests on over 100 crystals, our DFT code's and VASP's mean charges of an element differed by 0.01 e in the median, and by about 0.3 e at most, in perchlorates, where our DFT code's match a calculation with all the electrons."}, "notes": ["A Bader charge is not an oxidation state: in a salt it's usually smaller, and in an alloy it also counts how the atoms share the space.", "Our own script averages the atoms' charges, and gives any maximum of the density on a bond between two like atoms of a non-metal or metalloid to those atoms.", "The remaining notes are on the crystal's structure and ground state.", "The gap in r²SCAN is typically 20 to 30% too narrow, by our tests."], "structure": {"cell": {"a": 10.828, "b": 7.266, "c": 11.297, "beta": 117.98}, "sites": [["Rb", "8f", 0.1646, 0.101, 0.0926], ["Rb", "8f", 0.1677, 0.4124, 0.574], ["Be", "4e", 0, 0.2323, 0.25], ["Be", "4e", 0, 0.5217, 0.25], ["Be", "4e", 0, 0.8117, 0.25], ["O", "4e", 0, 0.0225, 0.25], ["O", "8f", 0.0541, 0.3218, 0.8722], ["O", "8f", 0.117, 0.3626, 0.2571]], "relaxed_in": "r²SCAN", "starting_structure": "a guess, made by putting other elements into another crystal's structure, and relaxing or resizing it with learned potentials"}, "values": {"mean_charges_e": {"Rb": 0.83, "Be": 1.73, "O": -1.7}, "mean_basin_volumes_Å3": {"Rb": 24.6, "Be": 1.6, "O": 18.6}}, "ground_state": {"method": "r²SCAN", "program": "our DFT code", "energy_above_hull_meV_per_atom": 0, "magnetic_order": "none"}, "run_times": {"this_property": ["Our DFT code, r²SCAN single point with Bader charges (24 atoms, 120 k-points): 18 s on 16 vCPUs (Intel Xeon)."]}}